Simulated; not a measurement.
{"formula": "Ca3WN3", "space_group": "P6_3/m", "property": "orbital make-up of the electronic states", "method": {"name": "r²SCAN, with Löwdin's projections of the states", "program": "our DFT code", "known_error": "In our tests on 61 crystals, our DFT code and VASP agreed within 0.05 eV on a centre and 1 point on a share nine times in ten, but another choice of orbitals often changes a share by 10 to 60% of itself, and typically moves a centre by 0.1 eV, or by 0.3 for an early metal's d and 0.7 for a metal's p."}, "notes": ["Our DFT code projects the states on free atoms' orbitals, made orthogonal by Löwdin's method, and our own script averages over energy, so counts and shares are approximate.", "A shell's centre is the mean energy of the middle 80% of its filled states, over all its element's atoms, and its marks are the means around their 10% and 90% points. Its count includes its share of the bonds, so a formally empty shell has one too.", "What a shell has below the lowest energy that is counted, as in the 2s bands of N, O and F, is left out, so its count can be short.", "Energies are from the Fermi level, and states are counted down to −12 eV. A shell may have gaps between its marks, so its centre is a mean and needn't be a level. Weight in a distant band can pull a mark far out, and the centre too.", "Densities of states are of both spins, and are converged to about 5%, except beside narrow peaks and in dips. Those at the Fermi level are averaged over about 0.1 eV, so beside a steep edge they take in its tail.", "The rest of the states lies in shells that aren't named, such as most elements' outer s, or in no orbital, as between the atoms. Most metals' empty p shells aren't projected on, so their neighbours' counts and shares take in part of that weight.", "The empty d shell of Ca is projected on for the shares, and not for the counts.", "The d shell of Ca is wide enough to take in part of the neighbours' states, so its weight at the Fermi level can be too high.", "These states are calculated without spin–orbit coupling, which would split W 5d.", "The remaining notes are on the crystal's structure and ground state.", "r²SCAN can give a metal moments that are too large, or that the real one lacks, and can choose the wrong order."], "caution": "The crystal's structure or ground state is in some doubt; see the notes after the results.", "values": {"filled_shells": {"W 5d": {"electrons_per_atom": 4.0, "centre_eV": -4.61, "lower_mark_eV": -6.0, "upper_mark_eV": -2.2}, "N 2p": {"electrons_per_atom": 4.4, "centre_eV": -4.43, "lower_mark_eV": -5.8, "upper_mark_eV": -3.2}}, "states_at_the_fermi_level_per_eV_per_atom": 0.27, "mean_states_per_eV_per_atom_in_ranges_from_the_fermi_level": {"−1.5 to 0 eV": 0.096, "−0.3 to 0 eV": 0.2, "0 to 0.3 eV": 0.26, "0 to 1.5 eV": 0.54}, "shares_at_the_fermi_level_percent": {"Ca 3d": 52, "W 5d": 20, "N 2p": 11, "the rest": 17}, "states_at_the_fermi_level_per_eV_per_atom_of_its_element": {"Ca 3d": 0.33, "W 5d": 0.38, "N 2p": 0.067}}, "structure": {"cell": {"a": 7.565, "c": 5.079}, "sites": [["Ca", "6h", 0.3432, 0.1218, 0.25], ["W", "2c", "1/3", "2/3", 0.25], ["N", "6h", 0.1391, 0.7487, 0.25]], "relaxed_in": "r²SCAN", "starting_structure": "a guess, made by putting other elements into another crystal's structure, and relaxing or resizing it with learned potentials"}, "ground_state": {"method": "r²SCAN", "program": "our DFT code", "energy_above_hull_meV_per_atom": 73, "magnetic_order": "ferromagnetic", "kind_of_order_is_decided_in_this_method": false}, "notes_on_the_results": {"notes": ["Within 1.5 eV of the Fermi level the density of states, per eV and atom and averaged over about 0.1 eV, is highest (1.02) at +0.60 eV. It stays above half of that from +0.33 to +0.93 eV. Unaveraged, it is under 0.002, as in a gap or a very light band, from about −2.08 to −0.83 eV.", "The remaining notes are on the crystal's structure and ground state.", "Another structure of this formula, one built by analogy with a form of Ca₃CrN₃, in space group Cmcm, lies 51 meV per atom below the crystal."]}, "run_times": {"this_property": ["Our DFT code, r²SCAN single point with density of states, 2 runs (14 atoms, 252 k-points, 1,300-point k-mesh for the density of states, spin-polarised): 34 to 49 s each on 16 vCPUs.", "Of these, the runs added for the analysis of the shells (methods run: r²SCAN) used 13 vCPU-minutes.", "Of these, the runs added for the analysis of the Fermi level (methods run: r²SCAN) used 9.1 vCPU-minutes.", "A calculation may also rest on runs that weren't added for it."]}}